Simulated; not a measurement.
{"material": "Pm-3m NdHg(100) on Pbca ZnAs(010)", "family": "metals on semiconductors and insulators", "design": {"substrate": "ZnAs", "film": "NdHg", "fit": 1}, "method": "One abrupt interface between two stoichiometric slabs in vacuum, at 0 K, with the film strained to the substrate. Indices are on the axes of each space group's standard setting. Each crystal was relaxed beforehand in r²SCAN+rVV10 in VASP. The learned potential PET-MAD ranked its faces and endings, and with D3 chose the arrangement, and but for magnetic metals and some other magnets set the film's thinning and inner displacements and each slab's far face, which DFT holds as they are. r²SCAN+rVV10 in our DFT code (PAW, 480 eV, dipole correction) relaxed up to 6 Å on each side of the interface, and the same atoms of each slab alone, for up to three pairs of endings. The values are those of the pair with the highest work of separation less the cost of its two cuts, which is the potential's less what the bare slabs gain in DFT. Band edges are those of the unstrained bulk crystals in HSE06, plus any spin–orbit shift, lined up by the atoms' potentials in each slab's middle, and followed to the interface along any field there. The spin–orbit shifts of ZnAs are from r²SCAN in VASP.", "check_against_measurements": {"summary": "The barriers were compared with published measurements on 249 pairs, whatever face was measured and with a pair's two barriers related by its measured gap, and were 0.45 eV off for electrons and 0.53 for holes (root mean square), with the largest misses on wide gaps. Their differences between two substrates under one metal beat predicting none, though for electrons only narrowly without the gaps of over 5 eV, but those between two metals on one substrate didn't: they were 0.44 eV off against 0.38, though 70% of those measured at 0.2 eV or more had the right sign. The works were compared with those of 62 pairs, mostly from liquid drops on ceramics or glass and then raised by 28% (the median by which the solid metals' calculated surface energies exceed their liquids' measured surface tensions), and were 0.76 J/m² too high on average, most of all on nitrides, SiC and diamond, and their differences were worse than predicting none (1.04 against 0.54 J/m²). The dipole is unchecked. Where two metals' barriers were calculated to differ by 0.65 eV or more, the measured difference was typically a third of that, so a ranking of metals is the calculation's, and may not hold in real contacts. The 25 electron barriers that were calculated at 0.6 eV or less, with 1.5 eV or more for holes, were 0.5 eV too low on average. About a fifth of the library was added after this comparison: most of its magnets, ordered alloys and semimetals, every crystal of over 24 atoms, and those with Pr, Nd or a noble gas. Eleven electron barriers with those metals, seven of them Cr's, were then 0.77 eV off, or 0.43 without Cr on BN, which was 2.2 eV too low. Three more were stopped unfinished.", "properties": {"electron barrier": {"bar": "missed, with an error in a change of substrate of 0.63 eV, against a bar of 0.40 and 1.31 for predicting no change", "least_change_taken_as_resolved": "0.65 eV"}, "hole barrier": {"bar": "missed, with an error in a change of substrate of 0.80 eV, against a bar of 0.40 and 1.71 for predicting no change", "least_change_taken_as_resolved": "0.8 eV"}}, "failed": {"a barrier's change between two metals on one substrate": "an error of 0.44 eV, against a bar of 0.40 and 0.38 for predicting no change", "work of separation": "an error in a change of 1.04 J/m², against a bar of 0.45 and 0.54 for predicting no change"}}, "known_limit": "Against measurements of liquid metals on crystals with a gap, this method's works of separation did worse than predicting no change. They are those of ideal, clean faces, and can be many times the measured ones, above all on diamond, SiC and nitrides.", "warnings": ["The 4f electrons of Nd are held in the core, as for a trivalent atom, by pslibrary's PAW files with an added f projector that was set by agreement with VASP.", "Nothing tests how far the two crystals would react in time, or whether this interface could be grown. Other faces, endings or oxygen contents can give very different values."], "caution": "Some of these results are doubtful; see the notes after them.", "substrate": {"formula": "ZnAs", "space_group": "Pbca", "lattice_lengths_A": [5.661, 7.215, 7.531], "face": "(010)", "cells_in_the_ending": 1, "outer_planes_before_relaxing": "Zn₂, As₂ at 0.3 Å, As₂ at 1.4 Å, Zn₂ at 1.7 Å", "on_the_relaxed_bare_face": "each element's outermost atom lies at a depth of 0.0 Å for As and 0.7 Å for Zn", "hse06_gap_eV": 0.91, "r2scan_rvv10_gap_without_spin_orbit_coupling_eV": 0.78, "spin_orbit_coupling_included": true, "bare_ionisation_energy_eV": 4.87, "bare_electron_affinity_eV": 3.96}, "film": {"formula": "NdHg", "space_group": "Pm-3m", "lattice_lengths_A": [3.8, 3.8, 3.8], "face": "(100)", "cells_in_the_ending": 1, "outer_planes_before_relaxing": "Nd, Hg at 1.9 Å", "on_the_relaxed_bare_face": "each element's outermost atom lies at a depth of 0.0 Å for Nd and 1.7 Å for Hg", "note": "The lattice lengths are the unstrained crystal's, and the bare levels the strained film's.", "bare_work_function_eV": 3.25}, "fit": "6 cells of NdHg(100) on 2 of ZnAs(010), with [010] along [001], in 85.3 Å² and 160 atoms; the film is strained by −0.7% and −0.9% in the plane and +1.4% along its normal", "values": {"electron_barrier_eV": 0.41, "hole_barrier_eV": 0.5, "work_of_separation_J_per_m2": 2.25, "shortest_distance_across_A": 2.89, "interface_dipole_eV": -1.12}, "standard_errors": {}, "definitions": {"electron_barrier_eV": "The substrate's conduction edge less the Fermi level.", "hole_barrier_eV": "The Fermi level less the substrate's valence edge.", "work_of_separation_J_per_m2": "The energy to part the interface into two relaxed slabs, with the film still strained.", "shortest_distance_across_A": "The shortest distance between an atom of the substrate and one of the film.", "interface_dipole_eV": "How far joining raises the film's levels against the substrate's, from where a common vacuum level puts them."}, "search": ["the learned potential PET-MAD, with D3's dispersion, relaxed 32 placings of 2 pairs of endings, and has a work of separation of 2.28 J/m² for this one", "ZnAs ends, before relaxing and in one cell of its face, in Zn₂, As₂ at 0.3 Å, As₂ at 1.4 Å, Zn₂ at 1.7 Å", "NdHg ends, before relaxing and in one cell of its face, in Nd, Hg at 1.9 Å", "the potential has no spin, and was given La in place of Nd"], "other_endings": ["in the same DFT with NdHg ending in Hg, Nd at 1.9 Å, which ranks 1.10 J/m² behind: electron barrier 0.66 eV, hole barrier 0.25 eV, dipole −0.43 eV and work of separation 1.20 J/m², with a bare work function of 4.18 eV for NdHg and Hg–Zn nearest across (its joined cell's furthest atom, of Nd, moved 1.92 Å; less sure, for a rearranged joined cell)"], "bonding": "shortest distance across 2.89 Å (Nd–Zn, the film's atom first); contacts within 1.17 times their covalent radii and 0.7 Å of both atoms' shortest: Nd–Zn 17.6 per nm² at 2.89–3.66 Å, Nd–As 14.1 per nm² at 2.93–3.41 Å", "structure": {"cell_A": [[0.0, 7.531, 0.0], [-11.322, 0.0, 0.0], [0.0, 0.0, 53.76]], "symbols": "Zn Zn As As As As Zn Zn Zn Zn As As As As Zn Zn Zn Zn As As As As Zn Zn Zn Zn As As As As Zn Zn Zn Zn As As As As Zn Zn Zn Zn As As As As Zn Zn Zn Zn As As As As Zn Zn Zn Zn As As As As Zn Zn Zn Zn As As As As Zn Zn Zn Zn As As As As Zn Zn Zn Zn As As As As Zn Zn Zn Zn As As As As Zn Zn Zn Zn As As As As Zn Zn Zn Zn As As As As Zn Zn Hg Nd Hg Nd Hg Nd Hg Nd Hg Nd Hg Nd Hg Nd Hg Nd Hg Nd Hg Nd Hg Nd Hg Nd Hg Nd Hg Nd Hg Nd Hg Nd Hg Nd Hg Nd Hg Nd Hg Nd Hg Nd Hg Nd Hg Nd Hg Nd", "substrate_atoms": 112, "positions_from_the_learned_potential_A": [[-5.25, 6.59, 7.86], [-2.42, 4.71, 7.87], [-3.63, 0.74, 7.18], [-0.8, 3.02, 7.18], [-2.04, 6.97, 8.52], [-4.87, 4.32, 8.53], [-0.06, 1.32, 8.82], [-2.89, 2.43, 8.82], [-3.01, 6.54, 10.75], [-0.18, 4.75, 10.75], [-4.87, 0.77, 11.06], [-2.04, 3.0, 11.06], [-0.78, 6.77, 12.1], [-3.61, 4.53, 12.1], [-2.61, 1.0, 12.4], [-5.44, 2.76, 12.4], [-5.44, 6.53, 14.34], [-2.61, 4.77, 14.34], [-3.61, 0.76, 14.64], [-0.78, 3.0, 14.64], [-2.05, 6.77, 15.71], [-4.88, 4.53, 15.71], [-0.22, 1.0, 16.01], [-3.05, 2.76, 16.01], [-3.05, 6.53, 17.95], [-0.22, 4.77, 17.95], [-4.88, 0.76, 18.25], [-2.05, 3.0, 18.25], [-0.78, 6.77, 19.32], [-3.61, 4.53, 19.32], [-2.61, 1.0, 19.62], [-5.44, 2.76, 19.62], [-5.44, 6.53, 21.55], [-2.61, 4.77, 21.55], [-3.61, 0.76, 21.86], [-0.78, 3.0, 21.86], [-2.05, 6.77, 22.92], [-4.88, 4.53, 22.92], [-0.22, 1.0, 23.23], [-3.05, 2.76, 23.23], [-3.05, 6.53, 25.16], [-0.22, 4.77, 25.16], [-4.88, 0.76, 25.46], [-2.05, 3.0, 25.46], [-0.8, 6.76, 26.46], [-3.64, 4.51, 26.51], [-2.62, 0.99, 26.78], [-5.47, 2.77, 26.86], [-5.53, 6.69, 28.73], [-2.72, 4.69, 28.75], [-3.65, 0.77, 29.0], [-0.82, 3.06, 29.21], [-2.05, 6.74, 30.0], [-4.84, 4.61, 30.26], [-0.15, 0.93, 30.38], [-3.06, 2.57, 30.6], [-10.91, 6.59, 7.86], [-8.08, 4.71, 7.87], [-9.29, 0.74, 7.18], [-6.46, 3.02, 7.18], [-7.71, 6.97, 8.52], [-10.53, 4.32, 8.53], [-5.72, 1.32, 8.82], [-8.55, 2.43, 8.82], [-8.67, 6.54, 10.75], [-5.85, 4.75, 10.75], [-10.53, 0.77, 11.06], [-7.7, 3.0, 11.06], [-6.44, 6.77, 12.1], [-9.27, 4.53, 12.1], [-8.27, 1.0, 12.4], [-11.1, 2.76, 12.4], [-11.1, 6.53, 14.34], [-8.27, 4.77, 14.34], [-9.27, 0.76, 14.64], [-6.44, 3.0, 14.64], [-7.71, 6.77, 15.71], [-10.54, 4.53, 15.71], [-5.88, 1.0, 16.01], [-8.71, 2.76, 16.01], [-8.71, 6.53, 17.95], [-5.88, 4.77, 17.95], [-10.54, 0.76, 18.25], [-7.71, 3.0, 18.25], [-6.44, 6.77, 19.32], [-9.27, 4.53, 19.32], [-8.27, 1.0, 19.62], [-11.1, 2.76, 19.62], [-11.1, 6.53, 21.55], [-8.27, 4.77, 21.55], [-9.27, 0.76, 21.86], [-6.44, 3.0, 21.86], [-7.71, 6.77, 22.92], [-10.54, 4.53, 22.92], [-5.88, 1.0, 23.23], [-8.71, 2.76, 23.23], [-8.71, 6.53, 25.16], [-5.88, 4.77, 25.16], [-10.54, 0.76, 25.46], [-7.71, 3.0, 25.46], [-6.43, 6.75, 26.49], [-9.31, 4.51, 26.51], [-8.21, 0.99, 26.71], [-11.15, 2.75, 26.87], [-11.13, 6.51, 28.64], [-8.43, 4.72, 28.77], [-9.22, 0.58, 28.89], [-6.5, 3.22, 29.11], [-7.53, 6.84, 30.21], [-10.56, 4.72, 30.3], [-6.89, 1.76, 31.04], [-9.41, 2.36, 30.53], [-10.18, 1.78, 46.58], [-0.74, 7.43, 44.71], [-10.18, 1.79, 42.7], [-0.75, 7.44, 40.65], [-10.18, 1.79, 38.72], [-0.69, 7.47, 36.65], [-10.18, 1.94, 34.99], [-0.72, 6.55, 32.65], [-6.4, 1.78, 46.58], [-8.29, 7.43, 44.71], [-6.4, 1.79, 42.7], [-8.3, 7.44, 40.65], [-6.41, 1.79, 38.72], [-8.29, 7.34, 36.73], [-6.48, 1.58, 34.44], [-8.86, 0.32, 32.75], [-2.63, 1.78, 46.58], [-4.52, 7.43, 44.71], [-2.63, 1.79, 42.7], [-4.52, 7.44, 40.65], [-2.64, 1.79, 38.72], [-4.59, 0.0, 36.58], [-2.6, 1.31, 34.39], [-4.62, 7.3, 31.77], [-10.18, 5.55, 46.58], [-0.74, 3.67, 44.71], [-10.18, 5.56, 42.7], [-0.75, 3.67, 40.65], [-10.18, 5.55, 38.72], [-0.93, 3.76, 36.56], [-10.01, 5.28, 34.66], [-0.56, 3.07, 32.55], [-6.4, 5.55, 46.58], [-8.29, 3.67, 44.71], [-6.4, 5.56, 42.7], [-8.3, 3.67, 40.65], [-6.41, 5.55, 38.72], [-8.04, 3.61, 36.51], [-6.38, 5.84, 34.48], [-7.93, 4.42, 32.03], [-2.63, 5.55, 46.58], [-4.52, 3.67, 44.71], [-2.63, 5.56, 42.7], [-4.52, 3.67, 40.65], [-2.64, 5.55, 38.72], [-4.57, 3.65, 36.72], [-2.81, 5.69, 34.72], [-4.44, 3.57, 33.13]], "relaxed_positions_A": [[-5.25, 6.59, 7.86], [-2.42, 4.71, 7.87], [-3.63, 0.74, 7.18], [-0.8, 3.02, 7.18], [-2.04, 6.97, 8.52], [-4.87, 4.32, 8.53], [-0.06, 1.32, 8.82], [-2.89, 2.43, 8.82], [-3.01, 6.54, 10.75], [-0.18, 4.75, 10.75], [-4.87, 0.77, 11.06], [-2.04, 3.0, 11.06], [-0.78, 6.77, 12.1], [-3.61, 4.53, 12.1], [-2.61, 1.0, 12.4], [-5.44, 2.76, 12.4], [-5.44, 6.53, 14.34], [-2.61, 4.77, 14.34], [-3.61, 0.76, 14.64], [-0.78, 3.0, 14.64], [-2.05, 6.77, 15.71], [-4.88, 4.53, 15.71], [-0.22, 1.0, 16.01], [-3.05, 2.76, 16.01], [-3.05, 6.53, 17.95], [-0.22, 4.77, 17.95], [-4.88, 0.76, 18.25], [-2.05, 3.0, 18.25], [-0.78, 6.77, 19.32], [-3.61, 4.53, 19.32], [-2.61, 1.0, 19.62], [-5.44, 2.76, 19.62], [-5.44, 6.53, 21.55], [-2.61, 4.77, 21.55], [-3.61, 0.76, 21.86], [-0.78, 3.0, 21.86], [-2.05, 6.77, 22.92], [-4.88, 4.53, 22.92], [-0.22, 1.0, 23.23], [-3.05, 2.76, 23.23], [-3.05, 6.53, 25.16], [-0.22, 4.77, 25.16], [-4.88, 0.76, 25.46], [-2.05, 3.0, 25.46], [-0.79, 6.76, 26.49], [-3.63, 4.52, 26.51], [-2.61, 1.0, 26.81], [-5.46, 2.78, 26.85], [-5.53, 6.7, 28.8], [-2.74, 4.7, 28.78], [-3.65, 0.78, 29.03], [-0.83, 3.09, 29.21], [-2.08, 6.76, 30.03], [-4.81, 4.61, 30.23], [-0.18, 0.97, 30.44], [-3.01, 2.56, 30.64], [-10.91, 6.59, 7.86], [-8.08, 4.71, 7.87], [-9.29, 0.74, 7.18], [-6.46, 3.02, 7.18], [-7.71, 6.97, 8.52], [-10.53, 4.32, 8.53], [-5.72, 1.32, 8.82], [-8.55, 2.43, 8.82], [-8.67, 6.54, 10.75], [-5.85, 4.75, 10.75], [-10.53, 0.77, 11.06], [-7.7, 3.0, 11.06], [-6.44, 6.77, 12.1], [-9.27, 4.53, 12.1], [-8.27, 1.0, 12.4], [-11.1, 2.76, 12.4], [-11.1, 6.53, 14.34], [-8.27, 4.77, 14.34], [-9.27, 0.76, 14.64], [-6.44, 3.0, 14.64], [-7.71, 6.77, 15.71], [-10.54, 4.53, 15.71], [-5.88, 1.0, 16.01], [-8.71, 2.76, 16.01], [-8.71, 6.53, 17.95], [-5.88, 4.77, 17.95], [-10.54, 0.76, 18.25], [-7.71, 3.0, 18.25], [-6.44, 6.77, 19.32], [-9.27, 4.53, 19.32], [-8.27, 1.0, 19.62], [-11.1, 2.76, 19.62], [-11.1, 6.53, 21.55], [-8.27, 4.77, 21.55], [-9.27, 0.76, 21.86], [-6.44, 3.0, 21.86], [-7.71, 6.77, 22.92], [-10.54, 4.53, 22.92], [-5.88, 1.0, 23.23], [-8.71, 2.76, 23.23], [-8.71, 6.53, 25.16], [-5.88, 4.77, 25.16], [-10.54, 0.76, 25.46], [-7.71, 3.0, 25.46], [-6.43, 6.75, 26.52], [-9.31, 4.52, 26.54], [-8.22, 0.98, 26.76], [-11.14, 2.75, 26.9], [-11.15, 6.55, 28.71], [-8.44, 4.72, 28.84], [-9.24, 0.61, 28.94], [-6.47, 3.23, 29.09], [-7.56, 6.84, 30.24], [-10.62, 4.74, 30.37], [-6.75, 1.84, 31.07], [-9.39, 2.37, 30.64], [-10.18, 1.75, 46.23], [-0.74, 7.4, 44.36], [-10.17, 1.76, 42.35], [-0.75, 7.41, 40.3], [-10.18, 1.76, 38.37], [-0.72, 7.41, 36.48], [-10.27, 1.81, 34.96], [-0.76, 6.58, 32.64], [-6.4, 1.75, 46.23], [-8.29, 7.4, 44.36], [-6.4, 1.76, 42.35], [-8.3, 7.41, 40.3], [-6.41, 1.76, 38.37], [-8.28, 7.33, 36.53], [-6.31, 1.52, 34.48], [-8.73, 0.41, 32.77], [-2.63, 1.75, 46.23], [-4.52, 7.4, 44.36], [-2.63, 1.76, 42.35], [-4.52, 7.41, 40.3], [-2.64, 1.76, 38.37], [-4.52, -0.08, 36.46], [-2.67, 1.27, 34.27], [-4.61, 7.27, 31.89], [-10.18, 5.52, 46.23], [-0.74, 3.64, 44.36], [-10.17, 5.53, 42.35], [-0.75, 3.64, 40.3], [-10.18, 5.52, 38.37], [-0.91, 3.76, 36.34], [-10.02, 5.38, 34.57], [-0.57, 3.03, 32.61], [-6.4, 5.52, 46.23], [-8.29, 3.64, 44.36], [-6.4, 5.53, 42.35], [-8.3, 3.64, 40.3], [-6.41, 5.52, 38.37], [-8.15, 3.56, 36.26], [-6.34, 5.78, 34.4], [-8.03, 4.48, 32.07], [-2.63, 5.52, 46.23], [-4.52, 3.64, 44.36], [-2.63, 5.53, 42.35], [-4.52, 3.64, 40.3], [-2.64, 5.52, 38.37], [-4.58, 3.62, 36.54], [-2.85, 5.63, 34.59], [-4.47, 3.55, 33.03]], "largest_force_eV_per_A": 0.059}, "notes_on_the_results": {"warnings": ["The joined cell has rearranged, moving an atom of Zn in ZnAs by 1.4 Å, and another search could end elsewhere.", "The comparison with measurements had no search of the whole zone, and took every spin–orbit shift from r²SCAN, so it doesn't test how the edges of ZnAs are found here."]}, "run_times": ["structure search with the learned potential PET-MAD and D3 (160 atoms): 203 s on 16 vCPUs (Intel Xeon).", "r²SCAN+rVV10 potentials and edges of a bulk crystal in our DFT code (16 atoms): 7 s on 16 vCPUs (AMD EPYC).", "HSE06 band edges of a bulk crystal in our DFT code (16 atoms): 13 s on 16 vCPUs (AMD EPYC).", "r²SCAN+rVV10 relaxation of a slab in our DFT code, 3 runs (112 to 160 atoms): 121 to 768 s each on 16 vCPUs (AMD EPYC, Intel Xeon).", "r²SCAN+rVV10 single point of a slab in our DFT code, 2 runs (160 atoms): 361 to 1,111 s each on 60 vCPUs (Intel Xeon).", "r²SCAN+rVV10 single point of a slab in our DFT code (112 atoms): 307 s on 16 vCPUs (Intel Xeon).", "r²SCAN+rVV10 relaxation of a slab in our DFT code, 2 runs (48 atoms): 363 to 754 s each on 16 vCPUs (AMD EPYC, Intel Xeon).", "r²SCAN+rVV10 single point of a slab in our DFT code, 2 runs (48 atoms): 194 to 197 s each on 16 vCPUs (AMD EPYC).", "HSE06 band edges of ZnAs, at listed points and over the zone, in our DFT code (16 atoms): 15 s on 16 vCPUs (AMD EPYC)."]}